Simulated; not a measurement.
{"series": "Local modes of Hf_Al–N_O in rhombohedral LaAlO₃, by charge", "what_changes": "the charge", "about": "These values are gathered from the members' own records, and the series may have further members that aren't given here. A pair of members is compared in the methods that have both. The methods disagree on it if two put it in opposite orders, each by more than any stated margin, and it's otherwise too close to tell if one is within that margin. Signs are counted likewise. A percentage is null where the mean size is within the margin. Agreement between methods doesn't show that they're right.", "quantities": [{"quantity": "the harmonic wavenumber of the highest local vibrational mode of the defect's light atoms and their neighbours, in cm⁻¹", "methods_and_checks": ["Plane-wave PAW DFT in VASP, by finite displacements, in cells of 64 to 224 sites. Each method relaxes the defect itself, on one fixed lattice. A mode counts as local only outside the host's phonon bands, so a defect with none may still vibrate faster than one whose mode lies in a gap between them. Another method's value is for the mode that is highest in r²SCAN, though it may not be that method's own highest. It's r²SCAN's value times their ratio, which may be from a smaller cell or fewer k-points. A small v is a vacancy. For modes of heavier atoms, r²SCAN passed a check against 45 measured lines in semiconductors, with none in an oxide. It found no mode for one. Its harmonic values of the rest were 2.0% off on average and 9% at worst, and its changes between defects in one host were 8% off, with the right sign in 269 of the 270 that were over 3%. HSE06 was about 2% off, and PBEsol and RPBE 3 to 4% too low."], "members": [{"member": "0", "note": "In r²SCAN it lies 27% above the host's phonon bands. The light atom with the largest share is N (77%), which is nearest to Al at 1.86 Å and Hf at 1.97 Å. Its structure changed much as it was relaxed.", "r²SCAN": 970.0, "HSE06": 970.0, "PBEsol": 942.0, "RPBE": 957.0}, {"member": "+2", "note": "In r²SCAN it lies 18% above the host's phonon bands. The light atom with the largest share is N (55%), which is nearest to O at 1.53 Å and Al at 1.90 Å.", "r²SCAN": 906.0, "HSE06": 947.0, "PBEsol": 906.0, "RPBE": 885.0}], "agreement": {"margin": 10.0, "all methods": {"on_each_member's_sign": {"agree": 2, "disagree": 0}, "on_each_pair's_order": {"agree": 1, "disagree": 0}}, "HSE06 against r²SCAN": {"on_each_member's_sign": {"agree": 2, "disagree": 0}, "on_each_pair's_order": {"agree": 1, "disagree": 0}, "mean_difference": 20.5, "mean_absolute_difference_as_percent_of_the_mean_size": 2.2, "mean_absolute_difference_in_changes_between_members_as_percent_of_their_mean_size": 64.1}, "PBEsol against r²SCAN": {"on_each_member's_sign": {"agree": 2, "disagree": 0}, "on_each_pair's_order": {"agree": 1, "disagree": 0}, "mean_difference": -14.0, "mean_absolute_difference_as_percent_of_the_mean_size": 1.5, "mean_absolute_difference_in_changes_between_members_as_percent_of_their_mean_size": 43.8}, "RPBE against r²SCAN": {"on_each_member's_sign": {"agree": 2, "disagree": 0}, "on_each_pair's_order": {"agree": 1, "disagree": 0}, "mean_difference": -17.0, "mean_absolute_difference_as_percent_of_the_mean_size": 1.8, "mean_absolute_difference_in_changes_between_members_as_percent_of_their_mean_size": 12.5}}}]}